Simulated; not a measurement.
{"formula": "Ag2HgSiS4", "space_group": "Pmn2_1", "property": "effective masses", "method": {"name": "r²SCAN without spin–orbit coupling or phonons, as the bare bands' conductivity masses, averaged over each edge's carriers at 300 K", "program": "The DFT code and BoltzTraP2 26.3.1"}, "notes": ["A carrier's mass is the harmonic mean over directions.", "The distance to the next band is the least at one k-point, among the states within 0.1 eV of the edge.", "The remaining notes are on the crystal's structure and ground state.", "r²SCAN puts Cu's and Ag's filled d levels too high, so such a compound's gap is typically 0.6 to 1.1 eV too narrow, and can close."], "caution": "Some of these results are doubtful; see the notes after them.", "structure": {"cell": {"a": 7.665, "b": 7.04, "c": 6.636}, "sites": [["Ag", "4b", 0.2412, 0.1707, 0], ["Hg", "2a", 0, 0.3673, 0.4858], ["Si", "2a", 0, 0.6756, 0.9825], ["S", "2a", 0, 0.3913, 0.8726], ["S", "2a", 0, 0.6852, 0.3037], ["S", "4b", 0.2252, 0.827, 0.8778]], "relaxed_in": "r²SCAN", "starting_structure": "a guess, made by putting other elements into another crystal's structure, and relaxing or resizing it with learned potentials"}, "values": {"electron_mass_mₑ": 0.22, "electron_masses_by_direction_mₑ": {"along a": 0.19, "along c": 0.22, "along b": 0.27}, "electron_density_of_states_mass_mₑ": 0.21, "effective_density_of_conduction_states_at_300_K_per_cm3": 2.4e+18, "conduction_bottom_at": "Γ", "distance_to_the_next_conduction_band_eV": 0.79, "hole_mass_mₑ": 0.99, "hole_masses_by_direction_mₑ": {"along a": 0.54, "along b": 1.4, "along c": 2.2}, "hole_density_of_states_mass_mₑ": 1.1, "effective_density_of_valence_states_at_300_K_per_cm3": 2.9e+19, "valence_top_at": "Γ", "distance_to_the_next_valence_band_eV": 0.15}, "ground_state": {"method": "r²SCAN", "program": "dft", "energy_above_hull_meV_per_atom": 0, "magnetic_order": "none"}, "notes_on_the_results": {"notes": ["The gap of these bands, 0.94 eV, is well under HSE06's with spin–orbit coupling, 1.65, so a light band's mass is probably too light."], "on_the_method": {"known_error": "These bands' gap is far from HSE06's, which our tests don't cover, and a light band's mass can then be off by a factor of two or more."}}, "run_times": {"this_property": ["r²SCAN single point with band energies, 6 runs (16 atoms, 72 k-points): from 15 s (bands at 36 k-points) to 41 s (bands at 68 k-points) on 16 vCPUs, summing to 2.8 min.", "BoltzTraP2, band interpolation and Boltzmann transport (16 atoms, 5 bands, 300 irreducible k-points): 11 s on 4 vCPUs (AMD EPYC).", "Together these used 46 vCPU-minutes."]}}